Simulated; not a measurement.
{"material": "C2/m SrBi₂O₄(100) on I-42d CuGaTe₂(110)", "family": "junctions of semiconductors and insulators", "design": {"substrate": "CuGaTe2", "film": "SrBi2O4", "fit": 1}, "method": "One abrupt interface between two stoichiometric slabs in vacuum, at 0 K, with the film strained to the substrate. Indices are on the axes of each space group's standard setting. Each crystal was relaxed beforehand in r²SCAN+rVV10 in VASP. The learned potential PET-MAD ranked its faces and endings, and with D3 chose the arrangement, and but for magnetic metals and some other magnets set the film's thinning and inner displacements and each slab's far face, which DFT holds as they are. r²SCAN+rVV10 in our DFT code (PAW, 480 eV, dipole correction) relaxed up to 6 Å on each side of the interface, and the same atoms of each slab alone, for up to three pairs of endings. The values are those of the pair with the highest work of separation less the cost of its two cuts, which is the potential's less what the bare slabs gain in DFT. Band edges are those of the unstrained bulk crystals in HSE06, plus any spin–orbit shift from r²SCAN in VASP, lined up by the atoms' potentials in each slab's middle, and followed to the interface along any field there.", "check_against_measurements": {"summary": "The valence offsets were compared with published measurements on 103 pairs, whatever face was measured, and the conduction offsets on 40, many of them derived from measured gaps. They were 0.91 and 0.93 eV off (root mean square). Half of the valence offsets were within 0.38 eV, but 19 missed by over 1 eV, and the worst by 3.9 eV. Sorted afterwards, those with a face that is said to be made neutral by a partly filled plane, or with a warning of a field, did no better than predicting no change, and those with a gap of over 6 eV were about 1.2 eV off. The work and the dipole are unchecked. About a fifth of the library was added after this comparison: most of its magnets, ordered alloys and semimetals, every crystal of over 24 atoms, and those with Pr, Nd or a noble gas.", "properties": {"valence offset": {"bar": "missed, with a mean error in a change of 0.92 eV, against a bar of 0.35 and 1.76 for predicting no change", "least_change_taken_as_resolved": "0.95 eV"}, "conduction offset": {"bar": "missed, with a mean error in a change of 0.70 eV, against a bar of 0.35 and 1.42 for predicting no change", "least_change_taken_as_resolved": "0.95 eV"}}}, "known_limit": "Our DFT code often warns that a k-mesh, which is shifted off Γ, lacks the crystal's symmetry. For 107 bulk crystals with that warning, the HSE06 gaps were within 0.1 eV of VASP's. Its effect on the slabs is untested.", "warnings": ["Nothing tests how far the two crystals would react in time, or whether this interface could be grown. Other faces, endings or oxygen contents can give very different values."], "caution": "Some of these results are doubtful; see the notes after them.", "substrate": {"formula": "CuGaTe2", "space_group": "I-42d", "lattice_lengths_A": [6.003, 6.003, 11.971], "face": "(110)", "cells_in_the_ending": 1, "outer_planes_before_relaxing": "CuGaTe₂, CuGaTe₂ at 2.2 Å", "on_the_relaxed_bare_face": "each element's outermost atom lies at a depth of 0.0 Å for Te, 0.9 Å for Ga and 0.9 Å for Cu", "hse06_gap_eV": 1.2, "r2scan_rvv10_gap_without_spin_orbit_coupling_eV": 0.78, "spin_orbit_coupling_included": true, "bare_ionisation_energy_eV": 4.98, "bare_electron_affinity_eV": 3.78}, "film": {"formula": "SrBi2O4", "space_group": "C2/m", "lattice_lengths_A": [19.207, 4.337, 6.036], "face": "(100)", "cells_in_the_ending": 1, "outer_planes_before_relaxing": "BiO₂, Bi at 0.4 Å, O at 1.9 Å, O at 2.5 Å", "on_the_relaxed_bare_face": "each element's outermost atom lies at a depth of 0.0 Å for Bi, 0.4 Å for O and 3.1 Å for Sr", "note": "The lattice lengths are the unstrained crystal's, and the bare levels the strained film's.", "hse06_gap_eV": 3.53, "r2scan_rvv10_gap_without_spin_orbit_coupling_eV": 2.99, "spin_orbit_coupling_included": true, "bare_ionisation_energy_eV": 5.39, "bare_electron_affinity_eV": 1.85}, "fit": "2 cells of SrBi₂O₄(100) on 1 of CuGaTe₂(110), with [01-1] along [1-11], in 50.8 Å² and 100 atoms; the film is strained by −0.8% and −2.1% in the plane and +1.3% along its normal", "values": {"valence_offset_eV": -2.65, "conduction_offset_eV": -0.31, "work_of_separation_J_per_m2": 0.57, "shortest_distance_across_A": 1.84, "interface_dipole_eV": -2.24, "alignment": "staggered (type II), with the lower conduction edge in SrBi₂O₄ and the higher valence edge in CuGaTe₂"}, "standard_errors": {}, "definitions": {"valence_offset_eV": "The film's valence edge less the substrate's.", "conduction_offset_eV": "The film's conduction edge less the substrate's.", "work_of_separation_J_per_m2": "The energy to part the interface into two relaxed slabs, with the film still strained.", "shortest_distance_across_A": "The shortest distance between an atom of the substrate and one of the film.", "interface_dipole_eV": "How far joining raises the film's levels against the substrate's, from where a common vacuum level puts them."}, "search": ["the learned potential PET-MAD, with D3's dispersion, relaxed 32 placings, and has a work of separation of 0.61 J/m² for this one", "CuGaTe₂ ends, before relaxing and in one cell of its face, in CuGaTe₂, CuGaTe₂ at 2.2 Å", "SrBi₂O₄ ends, before relaxing and in one cell of its face, in BiO₂, Bi at 0.4 Å, O at 1.9 Å, O at 2.5 Å"], "other_endings": [], "bonding": "shortest distance across 1.84 Å (O–Ga, the film's atom first); contacts within 1.17 times their covalent radii and 0.7 Å of both atoms' shortest: O–Ga 2.0 per nm² at 1.84 Å", "structure": {"cell_A": [[7.338, 0.0, 0.0], [-2.427, 6.925, 0.0], [0.0, 0.0, 53.76]], "symbols": "Te Cu Ga Te Te Cu Ga Te Te Cu Ga Te Te Cu Ga Te Te Cu Ga Te Te Cu Ga Te Te Cu Ga Te Te Cu Ga Te Te Cu Ga Te Te Cu Ga Te Te Cu Ga Te Bi O O Bi O O Sr Sr O O Bi O O Bi Bi O O Bi O O Sr Sr O O Bi O O Bi Bi O O Bi O O Sr Sr O O Bi O O Bi Bi O O Bi O O Sr Sr O O Bi O O Bi", "substrate_atoms": 44, "positions_from_the_learned_potential_A": [[-0.09, 2.7, 6.83], [2.1, 3.82, 7.53], [6.86, 0.21, 7.5], [2.34, 6.11, 6.55], [3.66, 2.52, 9.0], [1.43, 6.84, 8.85], [6.1, 3.53, 9.03], [-1.1, 6.15, 9.09], [2.49, 6.08, 11.08], [-0.0, 0.01, 11.14], [2.46, 3.44, 11.14], [-0.03, 2.58, 11.2], [-1.23, 6.02, 13.22], [-1.21, 3.46, 13.27], [3.67, -0.0, 13.27], [3.7, 2.64, 13.32], [0.04, 2.64, 15.34], [2.46, 3.46, 15.39], [0.0, 0.0, 15.39], [2.43, 6.02, 15.44], [3.65, 2.56, 17.46], [3.67, -0.0, 17.51], [-1.21, 3.46, 17.51], [-1.18, 6.1, 17.56], [2.49, 6.1, 19.59], [0.0, 0.0, 19.64], [2.46, 3.46, 19.64], [-0.02, 2.56, 19.68], [-1.23, 6.02, 21.71], [-1.21, 3.46, 21.76], [3.67, -0.0, 21.76], [3.7, 2.64, 21.81], [0.02, 2.64, 23.83], [2.44, 3.47, 23.87], [0.01, 0.0, 23.89], [2.44, 6.03, 23.94], [3.6, 2.56, 25.94], [3.77, 0.0, 26.08], [6.07, 3.46, 25.98], [-1.11, 6.1, 26.03], [2.32, 6.1, 28.27], [6.95, 0.13, 27.59], [2.43, 3.49, 28.11], [-0.1, 2.59, 28.15], [1.09, 6.91, 47.21], [5.29, 1.33, 46.88], [2.82, 5.69, 46.89], [7.05, 0.08, 46.73], [2.92, 0.41, 45.31], [2.09, 3.6, 44.72], [5.0, 1.53, 44.13], [1.47, 1.44, 43.54], [1.97, 6.28, 42.94], [3.54, 2.58, 42.37], [1.87, 6.34, 40.93], [6.11, 0.75, 40.72], [1.19, 1.64, 40.76], [-1.91, 6.45, 40.45], [5.28, 1.34, 37.53], [2.18, 6.15, 37.22], [7.02, 0.12, 37.26], [1.5, 1.44, 37.05], [-0.17, 5.2, 35.6], [1.47, 1.49, 35.0], [1.93, 6.36, 34.49], [3.13, 2.87, 33.74], [6.22, 0.67, 33.45], [3.66, 0.66, 32.11], [1.16, 4.27, 31.33], [3.16, 4.88, 31.86], [3.08, 2.89, 29.7], [2.2, 0.8, 30.55], [5.97, 3.45, 47.21], [0.4, 4.8, 46.88], [0.36, 2.22, 46.89], [2.17, 3.54, 46.73], [5.38, 3.87, 45.31], [6.97, 0.14, 44.72], [0.12, 4.99, 44.13], [3.93, 4.9, 43.54], [-0.49, 2.82, 42.94], [-1.34, 6.05, 42.37], [-0.58, 2.88, 40.93], [1.23, 4.21, 40.72], [3.65, 5.1, 40.76], [2.97, 2.98, 40.45], [0.4, 4.8, 37.53], [-0.28, 2.68, 37.22], [2.14, 3.58, 37.26], [3.95, 4.9, 37.05], [4.71, 1.74, 35.6], [3.88, 4.9, 35.01], [-0.57, 2.85, 34.49], [-1.63, 6.24, 33.9], [0.88, 4.46, 33.32], [5.4, 3.12, 32.15], [5.75, 1.03, 31.54], [1.21, 2.17, 31.81], [-1.51, 6.17, 31.46], [4.77, 4.45, 30.59]], "relaxed_positions_A": [[-0.09, 2.7, 6.83], [2.1, 3.82, 7.53], [6.86, 0.21, 7.5], [2.34, 6.11, 6.55], [3.66, 2.52, 9.0], [1.43, 6.84, 8.85], [6.1, 3.53, 9.03], [-1.1, 6.15, 9.09], [2.49, 6.08, 11.08], [0.0, 0.01, 11.14], [2.46, 3.44, 11.14], [-0.03, 2.58, 11.2], [-1.23, 6.02, 13.22], [-1.21, 3.46, 13.27], [3.67, 0.0, 13.27], [3.7, 2.64, 13.32], [0.04, 2.64, 15.34], [2.46, 3.46, 15.39], [0.0, 0.0, 15.39], [2.43, 6.02, 15.44], [3.65, 2.56, 17.46], [3.67, 0.0, 17.51], [-1.21, 3.46, 17.51], [-1.18, 6.1, 17.56], [2.49, 6.1, 19.59], [0.0, 0.0, 19.64], [2.46, 3.46, 19.64], [-0.02, 2.56, 19.68], [-1.23, 6.02, 21.71], [-1.21, 3.46, 21.76], [3.67, 0.0, 21.76], [3.7, 2.64, 21.81], [0.02, 2.63, 23.83], [2.44, 3.47, 23.87], [0.01, -0.0, 23.88], [2.44, 6.02, 23.94], [3.6, 2.55, 25.95], [3.77, -0.01, 26.07], [6.07, 3.45, 25.97], [-1.12, 6.08, 26.03], [2.33, 6.11, 28.28], [6.95, 0.12, 27.57], [2.42, 3.5, 28.09], [-0.12, 2.58, 28.16], [1.09, 6.91, 47.18], [5.28, 1.34, 46.85], [2.81, 5.69, 46.86], [7.05, 0.08, 46.71], [2.92, 0.41, 45.28], [2.09, 3.6, 44.69], [5.0, 1.53, 44.1], [1.47, 1.44, 43.51], [1.96, 6.28, 42.91], [3.54, 2.59, 42.34], [1.87, 6.35, 40.9], [6.11, 0.75, 40.69], [1.19, 1.64, 40.74], [-1.91, 6.45, 40.42], [5.28, 1.34, 37.5], [2.17, 6.15, 37.19], [7.02, 0.12, 37.23], [1.49, 1.44, 37.02], [-0.17, 5.2, 35.58], [1.47, 1.48, 34.99], [1.94, 6.36, 34.43], [3.13, 2.87, 33.69], [6.23, 0.67, 33.42], [3.66, 0.67, 32.1], [1.16, 4.27, 31.29], [3.16, 4.9, 31.84], [3.04, 2.92, 29.72], [2.2, 0.82, 30.53], [5.97, 3.45, 47.18], [0.4, 4.8, 46.85], [0.36, 2.23, 46.86], [2.17, 3.54, 46.71], [5.38, 3.87, 45.28], [6.97, 0.14, 44.69], [0.12, 5.0, 44.1], [3.93, 4.9, 43.51], [-0.49, 2.82, 42.91], [-1.34, 6.05, 42.34], [-0.59, 2.88, 40.9], [1.22, 4.21, 40.69], [3.65, 5.11, 40.74], [2.97, 2.99, 40.42], [0.39, 4.8, 37.5], [-0.28, 2.69, 37.19], [2.14, 3.58, 37.23], [3.95, 4.91, 37.02], [4.71, 1.74, 35.58], [3.89, 4.9, 34.99], [-0.56, 2.84, 34.44], [-1.62, 6.24, 33.86], [0.89, 4.45, 33.3], [5.39, 3.12, 32.13], [5.75, 1.04, 31.51], [1.2, 2.16, 31.8], [-1.5, 6.16, 31.43], [4.76, 4.45, 30.55]], "largest_force_eV_per_A": 0.075}, "notes_on_the_results": {"warnings": ["The joined cell has rearranged, moving an atom of O in SrBi₂O₄ by 1.3 Å, and another search could end elsewhere."]}, "run_times": ["structure search with the learned potential PET-MAD and D3 (100 atoms): 266 s on 16 vCPUs (AMD EPYC).", "r²SCAN+rVV10 potentials and edges of a bulk crystal in our DFT code, 2 runs (8 to 14 atoms): 8 to 9 s each on 16 vCPUs (AMD EPYC).", "HSE06 band edges of a bulk crystal in our DFT code, 2 runs (8 to 14 atoms): 13 to 24 s each on 16 vCPUs (AMD EPYC, Intel Xeon).", "r²SCAN+rVV10 relaxation of a slab in our DFT code, 3 runs (44 to 100 atoms): 33 to 249 s each on 16 vCPUs (AMD EPYC, Intel Xeon).", "r²SCAN+rVV10 single point of a slab in our DFT code, 3 runs (44 to 100 atoms): 34 to 303 s each on 16 vCPUs (AMD EPYC, Intel Xeon)."]}